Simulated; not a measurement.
{"formula": "ZrNi4", "space_group": "C2/m", "property": "Bader charges", "method": {"name": "r²SCAN, with Bader's analysis of the density", "program": "our DFT code", "known_error": "In our tests on over 100 crystals, our DFT code's and VASP's mean charges of an element differed by 0.01 e in the median, and by about 0.3 e at most, in perchlorates, where our DFT code's match a calculation with all the electrons."}, "notes": ["Sites are numbered by element in the order of the structure's list, and are given only where an element's atoms differ by 0.05 e or more.", "A Bader charge is not an oxidation state: in a salt it's usually smaller, and in an alloy it also counts how the atoms share the space.", "Our own script averages the atoms' charges, and gives any maximum of the density on a bond between two like atoms of a non-metal or metalloid to those atoms.", "Electrons between the atoms, as in an electride, count as an atom's unless the density has a maximum there."], "caution": "The crystal's structure or ground state is in some doubt; see the notes after the results.", "structure": {"cell": {"a": 4.681, "b": 8.153, "c": 10.006, "beta": 99.81}, "sites": [["Zr", "2a", 0, 0, 0], ["Zr", "4i", 0.1334, 0, 0.3541], ["Ni", "4g", 0, 0.3332, 0], ["Ni", "4i", 0.4286, 0, 0.8006], ["Ni", "8j", 0.1478, 0.3349, 0.4071], ["Ni", "8j", 0.1771, 0.2493, 0.8001]], "relaxed_in": "r²SCAN", "starting_structure": "a guess, made by putting other elements into another crystal's structure, and relaxing or resizing it with learned potentials"}, "values": {"mean_charges_e": {"Zr": 1.68, "Ni": -0.42}, "charges_of_unlike_sites_e": {"Zr1": 1.73, "Zr2": 1.65, "Ni1": -0.4, "Ni2": -0.4, "Ni3": -0.47, "Ni4": -0.39}, "mean_basin_volumes_Å3": {"Zr": 13.2, "Ni": 12.4}}, "ground_state": {"method": "r²SCAN", "program": "our DFT code", "energy_above_hull_meV_per_atom": 2, "magnetic_order": "ferromagnetic", "kind_of_order_is_decided_in_this_method": false}, "notes_on_the_results": {"notes": ["The remaining notes are on the crystal's structure and ground state.", "The magnetic order is undecided, since the lowest states are too close to rank with confidence. DFT often gives a metal weak moments that the real one lacks, so this one's may not be real."]}, "run_times": {"this_property": ["Our DFT code, r²SCAN single point with Bader charges (15 atoms, 600 k-points, spin-polarised): 3.2 min on 16 vCPUs (Intel Xeon)."]}}